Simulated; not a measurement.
{"reaction": "Ni(tmeda)Cl2 + SiH2Cl2 → NiH(tmeda)Cl + SiHCl3", "what": "Exchange of ligands in the gas: Cl on Ni changes places with H on the Si of SiH2Cl2.", "abbreviations": {"tmeda": "tetramethylethylenediamine, C6H16N2"}, "about": "One reaction of two uncharged molecules in the gas. The first is a precursor for atomic layer or chemical vapour deposition, a fragment of one or the product of its earlier exchanges, and the other a co-reactant, etchant, by-product or radical that it may meet. Such reactions run where doses overlap, and are only analogues of those on a surface. The reaction was listed by rule, so the same pair may react faster in another way, and its molecules may never have been made. Each is taken as a monomer, though some, such as BH3 and many of Al's, dimerise. Formulas show which atoms are joined, and no multiple bonds.", "method": {"program": "PySCF 2.15.1, in Gaussian basis sets with density fitting. Elements beyond Kr have scalar-relativistic core potentials, and lighter ones no relativity.", "search": "The learned potential OrbMol-v2 searched each molecule's shapes, conformers and spins. It sought the path from random guesses with the bonds half made, and by drawing the free molecules together, and followed each saddle down on both sides. Isomers of one complex are taken to interconvert freely.", "structures": "The lowest few forms of each molecule and the lowest path's saddles were relaxed in ωB97X-D3(BJ), in def2-TZVP with def2-SVP on C and H. So were that path's intermediates, and the reactants' complex and the deepest one where the potential binds them by over 34 kJ/mol, in one whole spin. That functional also gave the harmonic vibrations (by finite differences), the dipoles, the Mayer bond orders and the Hirshfeld charges, whose free atoms are spherical, spin-restricted Hartree–Fock ones.", "energies": "Single points on those structures in def2-TZVPD, with no counterpoise correction. ωB97M-V is the main method, and each molecule has the spin that is lowest in it. Open shells are unrestricted, and so is a singlet saddle, pair's complex or molecule with a partly filled d shell, where ωB97X-D3(BJ) finds that lower. Those states were tested for stability only in that functional, from which the others start. The d⁰ molecules of Cr, Ru and Os were tested too, unless a doubt says otherwise, but are taken as open shells only where all four functionals prefer that by 8 kJ/mol or more, since exact exchange favours it. Other singlet molecules are restricted and untested. r²SCAN has no exact exchange, and usually puts barriers too low. Spin–orbit coupling is left out, but for the levels of free O, OH and halogen atoms, which are from separate first-order PBE0 runs in our DFT code.", "thermal_terms": "Ideal gases at 1 bar, of rigid rotors with unscaled harmonic vibrations, each in one conformer. The entropy of modes under about 100 cm⁻¹ is damped by Grimme's formula. All the methods share these terms.", "rates": "Transition-state theory from the free reactants over each saddle, with Eckart's tunnelling. That is in series with their meeting, as hard spheres 5 Å across, and with the products' parting, by detailed balance with such a meeting (or for a single product, with its falling apart at kT/h). They're forward rates, in the limit of high pressure, with any complex in a steady state. An error of 10 kJ/mol changes one eightfold at 300 °C. The shared entropies' error can be tenfold too, and isn't in the spread."}, "known_errors": ["Against measurements on small molecules, ωB97M-V missed three of our five marks. Its reaction enthalpies are off by 7 kJ/mol on average (8%) in 27 cases with no transition metal, which passed, and by 20 (24%) in 14 with one, which missed. Its 16 rates of abstraction are off threefold on average, which passed. Its 12 other rates are off twentyfold, and their changes between like cases by 106%, which missed. The worst are its only two of transition metals: Ti(NMe2)4 with NH3 is ten million times too slow, for no known reason, and Fe(CO)4 with H2, which changes spin, 20,000 times too fast. Its 20 activation energies are off by 7 kJ/mol (42%), which missed. In that order CCSD(T), which lacks that Ti case, is off by 6%, 16%, elevenfold, eightfold and 21%. Four more cases have no calculated rate. Nearly all the rates are of silanes and germanes, and none is of Mo, W, Ru, Rh or Ir, nor of an exchange between centres, a silylation, an addition to an oxo or a transfer of O.", "In 47 random cases with a rate, most of them small, a separate search from other random starts gave one over ten times higher in 1 (2%), by 300,000 times, and over ten times lower in 2.", "DFT refines only the potential's lowest saddle for a stage, unless that fails. "], "molecules": {"Ni(tmeda)Cl2": {"spin": "triplet", "reacting_bonds": ["Ni–Cl 2.21 Å, order 0.83"], "charges_e": ["Ni +0.28"], "dipole_D": 8.09, "symmetry_number": 2}, "SiH2Cl2": {"spin": "singlet", "reacting_bonds": ["Si–H 1.47 Å, order 0.94"], "charges_e": ["Si +0.35"], "dipole_D": 1.23, "symmetry_number": 2}, "NiH(tmeda)Cl": {"spin": "triplet", "other_spins_over_it_kJ_mol": {"singlet": {"ωB97M-V": 5.5, "PW6B95-D3(BJ)": 1.2, "PBE0-D3(BJ)": 8.5, "r²SCAN-D4": -13.3}}, "reacting_bonds": ["Ni–H 1.56 Å, order 0.90"], "charges_e": ["Ni +0.18"], "dipole_D": 7.26, "symmetry_number": 1}, "SiHCl3": {"spin": "singlet", "reacting_bonds": ["Si–Cl 2.03 Å, order 1.22"], "charges_e": ["Si +0.35"], "dipole_D": 0.83, "symmetry_number": 3}}, "reaction_enthalpy_at_298_K_kJ_mol": {"ωB97M-V": 73.6, "PW6B95-D3(BJ)": 77.9, "PBE0-D3(BJ)": 75.3, "r²SCAN-D4": 71.0, "range": "6.9 kJ/mol, 9% of their mean size", "signs": "agree"}, "of_which_zero_point_kJ_mol": -4.4, "reaction_entropy_at_298_K_J_mol_K": 4.4, "ωB97M-V_reaction_free_energy_at_1_bar_kJ_mol": {"100 °C": 71.9, "200 °C": 71.2, "300 °C": 70.4, "400 °C": 69.6}, "paths": [{"whole_spin": "triplet", "tries": 176, "path": "The lowest found. A lower one may exist.", "stages": [{"saddle_between": "the reactants' complex and the products' complex, by descents on the potential, whose saddle is like this one", "imaginary_mode_cm-1": "32i", "enthalpy_over_the_free_reactants_at_298_K_kJ_mol": {"ωB97M-V": 36.5, "PW6B95-D3(BJ)": 27.4, "PBE0-D3(BJ)": 28.0, "r²SCAN-D4": 24.9, "range": "11.6 kJ/mol, 40% of their mean size", "signs": "agree"}, "of_which_zero_point_kJ_mol": 7.1, "entropy_at_298_K_J_mol_K": -191.6, "parting": ["Ni–Cl 2.49 Å, order 0.35", "Si–H 1.56 Å, order 0.58"], "forming": ["Ni–H 1.69 Å, order 0.35", "Si–Cl 2.22 Å, order 0.83"], "other_bonds_between_the_two": ["Ni–Si 2.79 Å, order 0.19"], "charge_on_the_first_reactants_atoms_e": 0.24, "spin_on_them": 1.91, "structure_Å": "Ni 0.00 0.00 0.00; C 0.80 -2.38 -1.67; H 1.02 -2.84 -2.65; H 0.00 -2.94 -1.17; H 1.68 -2.43 -1.02; N 0.38 -0.98 -1.85; C -0.79 -0.95 -2.75; H -0.53 -1.37 -3.74; H -1.15 0.08 -2.87; H -1.60 -1.54 -2.31; C 1.47 -0.17 -2.42; H 2.00 -0.73 -3.21; H 1.03 0.72 -2.89; C 2.45 0.26 -1.33; H 2.86 -0.63 -0.83; H 3.29 0.82 -1.77; N 1.76 1.07 -0.31; C 1.52 2.44 -0.78; H 0.91 2.44 -1.69; H 0.97 3.00 -0.01; H 2.48 2.95 -0.98; C 2.55 1.11 0.93; H 3.53 1.59 0.75; H 2.69 0.09 1.32; H 2.00 1.69 1.69; Cl -0.96 1.64 1.60; Cl 0.53 -1.61 1.42; Cl -2.15 2.89 -2.05; Si -2.16 1.74 -0.26; H -0.89 1.12 -0.91; H -3.13 2.62 0.41; Cl -3.23 -0.04 -0.38"}], "lowest_complexes_found": [{"what": "the reactants' complex", "enthalpy_over_the_free_reactants_at_298_K_kJ_mol": {"ωB97M-V": -25.7, "PW6B95-D3(BJ)": -28.4, "PBE0-D3(BJ)": -23.2, "r²SCAN-D4": -20.1, "range": "8.3 kJ/mol, 34% of their mean size", "signs": "agree"}, "entropy_at_298_K_J_mol_K": -170.2, "parting": ["Ni–Cl 2.25 Å, order 0.72", "Si–H 1.47 Å, order 0.94"], "forming": ["Ni–H 4.08 Å, order 0.00", "Si–Cl 3.07 Å, order 0.14"], "other_bonds_between_the_two": ["Ni–Cl 2.89 Å, order 0.15"], "charge_on_the_first_reactants_atoms_e": 0.02, "spin_on_them": 1.97}]}], "rates": {"°C": [100, 200, 300, 400], "log10_rate_constant_cm3_per_molecule_and_s": {"ωB97M-V": [-21.6, -20.5, -19.7, -19.1], "PW6B95-D3(BJ)": [-20.6, -19.5, -18.8, -18.4], "PBE0-D3(BJ)": [-20.6, -19.5, -18.9, -18.5], "r²SCAN-D4": [-20.1, -19.2, -18.6, -18.2], "range": [1.5, 1.3, 1.1, 0.9]}, "ωB97M-V_log10_chance_per_collision": [-12.1, -10.9, -10.2, -9.7], "ωB97M-V_limited_at_300_°C_by": "a saddle", "ωB97M-V_tunnelling_factor_at_the_highest_saddle": [1.0, 1.0, 1.0, 1.0]}, "doubts": ["Some of these results are doubtful; see the notes after them."], "notes_on_the_results": {"doubts": ["NiH(tmeda)Cl is lower as a singlet in r²SCAN-D4 (13 kJ/mol), but every method's values are for the triplet."]}, "run_times": ["search over shapes, conformers and spins, with the learned potential OrbMol-v2, 2 runs (27 atoms): 116 to 150 s each on 16 vCPUs (AMD EPYC).", "ωB97X-D3(BJ) relaxations and vibrations, and single points in four functionals, in PySCF, 2 runs (27 atoms): 5,144 to 5,583 s each on 16 vCPUs (AMD EPYC, Intel Xeon).", "search over shapes, conformers and spins, with the learned potential OrbMol-v2, 2 runs (5 atoms): 13 to 15 s each on 4 vCPUs (AMD EPYC, Intel Xeon).", "ωB97X-D3(BJ) relaxations and vibrations, and single points in four functionals, in PySCF (5 atoms): 66 s on 4 vCPUs (AMD EPYC).", "ωB97X-D3(BJ) relaxations and vibrations, and single points in four functionals, in PySCF (5 atoms): 83 s on 8 vCPUs (Intel Xeon).", "search for a reaction's path, with the learned potential OrbMol-v2, 2 runs (32 atoms): 1,533 to 1,782 s each on 16 vCPUs (AMD EPYC).", "ωB97X-D3(BJ) saddle search and vibrations, and single points in four functionals, in PySCF (32 atoms): 8,578 s on 32 vCPUs (Intel Xeon).", "ωB97X-D3(BJ) relaxation of a complex, its vibrations, and single points in four functionals, in PySCF (32 atoms): 8,730 s on 32 vCPUs (AMD EPYC)."]}